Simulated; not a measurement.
{"material": "Fm-3m ZrN(100) on Pnma YF₃(010)", "family": "metals on semiconductors and insulators", "design": {"substrate": "YF3", "film": "ZrN", "fit": 1}, "method": "One abrupt interface between two stoichiometric slabs in vacuum, at 0 K, with the film strained to the substrate. Indices are on the axes of each space group's standard setting. Each crystal was relaxed beforehand in r²SCAN+rVV10 in VASP. The learned potential PET-MAD ranked its faces and endings, and with D3 chose the arrangement, and but for magnetic metals and some other magnets set the film's thinning and inner displacements and each slab's far face, which DFT holds as they are. r²SCAN+rVV10 in our DFT code (PAW, 480 eV, dipole correction) relaxed up to 6 Å on each side of the interface, and the same atoms of each slab alone, for up to three pairs of endings. The values are those of the pair with the highest work of separation less the cost of its two cuts, which is the potential's less what the bare slabs gain in DFT. Band edges are those of the unstrained bulk crystals in HSE06, plus any spin–orbit shift from r²SCAN in VASP, lined up by the atoms' potentials in each slab's middle, and followed to the interface along any field there.", "check_against_measurements": {"summary": "The barriers were compared with published measurements on 249 pairs, whatever face was measured and with a pair's two barriers related by its measured gap, and were 0.45 eV off for electrons and 0.53 for holes (root mean square), with the largest misses on wide gaps. Their differences between two substrates under one metal beat predicting none, though for electrons only narrowly without the gaps of over 5 eV, but those between two metals on one substrate didn't: they were 0.44 eV off against 0.38, though 70% of those measured at 0.2 eV or more had the right sign. The works were compared with those of 62 pairs, mostly from liquid drops on ceramics or glass and then raised by 28% (the median by which the solid metals' calculated surface energies exceed their liquids' measured surface tensions), and were 0.76 J/m² too high on average, most of all on nitrides, SiC and diamond, and their differences were worse than predicting none (1.04 against 0.54 J/m²). The dipole is unchecked. Where two metals' barriers were calculated to differ by 0.65 eV or more, the measured difference was typically a third of that, so a ranking of metals is the calculation's, and may not hold in real contacts. The 25 electron barriers that were calculated at 0.6 eV or less, with 1.5 eV or more for holes, were 0.5 eV too low on average. About a fifth of the library was added after this comparison: most of its magnets, ordered alloys and semimetals, every crystal of over 24 atoms, and those with Pr, Nd or a noble gas. Eleven electron barriers with those metals, seven of them Cr's, were then 0.77 eV off, or 0.43 without Cr on BN, which was 2.2 eV too low. Three more were stopped unfinished.", "properties": {"electron barrier": {"bar": "missed, with an error in a change of substrate of 0.63 eV, against a bar of 0.40 and 1.31 for predicting no change", "least_change_taken_as_resolved": "0.65 eV"}, "hole barrier": {"bar": "missed, with an error in a change of substrate of 0.80 eV, against a bar of 0.40 and 1.71 for predicting no change", "least_change_taken_as_resolved": "0.8 eV"}}, "failed": {"a barrier's change between two metals on one substrate": "an error of 0.44 eV, against a bar of 0.40 and 0.38 for predicting no change", "work of separation": "an error in a change of 1.04 J/m², against a bar of 0.45 and 0.54 for predicting no change"}}, "known_limit": "Against measurements of liquid metals on crystals with a gap, this method's works of separation did worse than predicting no change. They are those of ideal, clean faces, and can be many times the measured ones, above all on diamond, SiC and nitrides.", "warnings": ["Nothing tests how far the two crystals would react in time, or whether this interface could be grown. Other faces, endings or oxygen contents can give very different values."], "substrate": {"formula": "YF3", "space_group": "Pnma", "lattice_lengths_A": [6.37, 6.835, 4.34], "face": "(010)", "cells_in_the_ending": 1, "outer_planes_before_relaxing": "F₂, Y₂F₂ at 1.3 Å, F₂ at 2.6 Å", "on_the_relaxed_bare_face": "each element's outermost atom lies at a depth of 0.0 Å for F and 1.3 Å for Y", "hse06_gap_eV": 10.31, "r2scan_rvv10_gap_without_spin_orbit_coupling_eV": 8.72, "spin_orbit_coupling_included": true, "bare_ionisation_energy_eV": 10.79, "bare_electron_affinity_eV": 0.48}, "film": {"formula": "ZrN", "space_group": "Fm-3m", "lattice_lengths_A": [4.58, 4.58, 4.58], "face": "(100)", "cells_in_the_ending": 1, "outer_planes_before_relaxing": "ZrN, ZrN at 2.3 Å", "on_the_relaxed_bare_face": "each element's outermost atom lies at a depth of 0.0 Å for N and 0.2 Å for Zr", "note": "The lattice lengths are the unstrained crystal's, and the bare levels the strained film's.", "bare_work_function_eV": 2.17}, "fit": "8 cells of ZrN(100) on 3 of YF₃(010), with [011] along [100], in 82.9 Å² and 240 atoms; the film is strained by +0.5% and −1.7% in the plane and +0.4% along its normal", "values": {"electron_barrier_eV": 1.88, "hole_barrier_eV": 8.43, "work_of_separation_J_per_m2": 0.83, "shortest_distance_across_A": 2.28, "interface_dipole_eV": -0.19}, "standard_errors": {}, "definitions": {"electron_barrier_eV": "The substrate's conduction edge less the Fermi level.", "hole_barrier_eV": "The Fermi level less the substrate's valence edge.", "work_of_separation_J_per_m2": "The energy to part the interface into two relaxed slabs, with the film still strained.", "shortest_distance_across_A": "The shortest distance between an atom of the substrate and one of the film.", "interface_dipole_eV": "How far joining raises the film's levels against the substrate's, from where a common vacuum level puts them."}, "search": ["the learned potential PET-MAD, with D3's dispersion, relaxed 32 placings, and has a work of separation of 1.08 J/m² for this one", "YF₃ ends, before relaxing and in one cell of its face, in F₂, Y₂F₂ at 1.3 Å, F₂ at 2.6 Å", "ZrN ends, before relaxing and in one cell of its face, in ZrN, ZrN at 2.3 Å"], "other_endings": [], "bonding": "shortest distance across 2.28 Å (Zr–F, the film's atom first); contacts within 1.17 times their covalent radii and 0.7 Å of both atoms' shortest: Zr–F 7.2 per nm² at 2.28–2.39 Å, Zr–Y 2.4 per nm² at 3.86 Å", "structure": {"cell_A": [[0.0, 6.37, 0.0], [-13.019, 0.0, 0.0], [0.0, 0.0, 48.0]], "symbols": "F F Y Y F F F F F F Y Y F F F F F F Y Y F F F F F F Y Y F F F F F F Y Y F F F F F F Y Y F F F F F F Y Y F F F F F F Y Y F F F F F F Y Y F F F F F F Y Y F F F F F F Y Y F F F F F F Y Y F F F F F F Y Y F F F F F F Y Y F F F F F F Y Y F F F F F F Y Y F F F F F F Y Y F F F F F F Y Y F F F F Zr N Zr N Zr N Zr N Zr N Zr N Zr N Zr N Zr N Zr N Zr N Zr N Zr N Zr N Zr N Zr N Zr N Zr N Zr N Zr N Zr N Zr N Zr N Zr N Zr N Zr N Zr N Zr N Zr N Zr N Zr N Zr N Zr N Zr N Zr N Zr N Zr N Zr N Zr N Zr N Zr N Zr N Zr N Zr N Zr N Zr N Zr N Zr N", "substrate_atoms": 144, "positions_from_the_learned_potential_A": [[-5.91, 4.19, 7.27], [-4.94, 1.01, 7.27], [-4.68, 5.56, 8.53], [-6.17, 2.38, 8.53], [-8.23, 3.32, 8.49], [-6.95, 0.13, 8.49], [-4.89, 1.05, 9.85], [-5.96, 4.24, 9.85], [-8.16, 5.33, 10.69], [-7.03, 2.14, 10.69], [-8.41, 0.84, 11.98], [-6.79, 4.02, 11.98], [-4.71, 3.05, 11.99], [-6.14, 6.23, 11.99], [-7.02, 2.13, 13.27], [-8.17, 5.31, 13.27], [-6.0, 4.24, 14.13], [-4.85, 1.06, 14.13], [-4.61, 5.54, 15.41], [-6.24, 2.35, 15.41], [-8.31, 3.32, 15.41], [-6.88, 0.13, 15.41], [-4.85, 1.06, 16.68], [-6.0, 4.24, 16.68], [-8.17, 5.31, 17.55], [-7.02, 2.13, 17.55], [-8.41, 0.83, 18.82], [-6.78, 4.02, 18.82], [-4.71, 3.05, 18.82], [-6.14, 6.24, 18.82], [-7.02, 2.13, 20.1], [-8.17, 5.31, 20.1], [-6.0, 4.24, 20.96], [-4.85, 1.06, 20.96], [-4.61, 5.52, 22.21], [-6.25, 2.33, 22.2], [-8.32, 3.3, 22.28], [-6.87, 0.12, 22.28], [-4.91, 1.05, 23.61], [-6.01, 4.21, 23.57], [-8.12, 5.29, 24.43], [-7.07, 2.11, 24.43], [-8.38, 0.78, 25.66], [-6.81, 3.96, 25.66], [-4.68, 3.14, 25.71], [-6.08, 6.1, 25.98], [-6.7, 2.12, 26.92], [-8.48, 5.3, 26.92], [-1.57, 4.19, 7.27], [-0.6, 1.01, 7.27], [-0.34, 5.56, 8.53], [-1.83, 2.38, 8.53], [-3.89, 3.32, 8.49], [-2.61, 0.13, 8.49], [-0.55, 1.05, 9.85], [-1.62, 4.24, 9.85], [-3.82, 5.33, 10.69], [-2.69, 2.14, 10.69], [-4.07, 0.84, 11.98], [-2.45, 4.02, 11.98], [-0.37, 3.05, 11.99], [-1.8, 6.23, 11.99], [-2.68, 2.13, 13.27], [-3.83, 5.31, 13.27], [-1.66, 4.24, 14.13], [-0.51, 1.06, 14.13], [-0.27, 5.54, 15.41], [-1.9, 2.35, 15.41], [-3.97, 3.32, 15.41], [-2.54, 0.13, 15.41], [-0.51, 1.06, 16.68], [-1.66, 4.24, 16.68], [-3.83, 5.31, 17.55], [-2.68, 2.13, 17.55], [-4.07, 0.83, 18.82], [-2.44, 4.02, 18.82], [-0.37, 3.05, 18.82], [-1.8, 6.24, 18.82], [-2.68, 2.13, 20.1], [-3.83, 5.31, 20.1], [-1.66, 4.24, 20.96], [-0.51, 1.06, 20.96], [-0.25, 5.52, 22.18], [-1.92, 2.33, 22.18], [-3.99, 3.31, 22.28], [-2.55, 0.14, 22.28], [-0.47, 1.08, 23.48], [-1.7, 4.26, 23.48], [-3.87, 5.36, 24.44], [-2.7, 2.11, 24.38], [-4.05, 0.86, 25.69], [-2.44, 4.05, 25.55], [-0.42, 3.12, 25.59], [-1.74, 6.3, 25.59], [-2.67, 2.21, 26.93], [-3.45, 5.42, 27.01], [-10.25, 4.19, 7.27], [-9.28, 1.01, 7.27], [-9.02, 5.56, 8.53], [-10.51, 2.38, 8.53], [-12.57, 3.32, 8.49], [-11.29, 0.13, 8.49], [-9.23, 1.05, 9.85], [-10.3, 4.24, 9.85], [-12.5, 5.33, 10.69], [-11.37, 2.14, 10.69], [-12.75, 0.84, 11.98], [-11.13, 4.02, 11.98], [-9.05, 3.05, 11.99], [-10.48, 6.23, 11.99], [-11.36, 2.13, 13.27], [-12.51, 5.31, 13.27], [-10.34, 4.24, 14.13], [-9.19, 1.06, 14.13], [-8.95, 5.54, 15.41], [-10.58, 2.35, 15.41], [-12.65, 3.32, 15.41], [-11.22, 0.13, 15.41], [-9.19, 1.06, 16.68], [-10.34, 4.24, 16.68], [-12.51, 5.31, 17.55], [-11.36, 2.13, 17.55], [-12.75, 0.83, 18.82], [-11.12, 4.02, 18.82], [-9.05, 3.05, 18.82], [-10.48, 6.24, 18.82], [-11.36, 2.13, 20.1], [-12.51, 5.31, 20.1], [-10.34, 4.24, 20.96], [-9.19, 1.06, 20.96], [-8.94, 5.52, 22.2], [-10.58, 2.34, 22.21], [-12.64, 3.32, 22.28], [-11.19, 0.12, 22.28], [-9.18, 1.02, 23.57], [-10.28, 4.23, 23.61], [-12.49, 5.3, 24.38], [-11.32, 2.17, 24.44], [-12.75, 0.86, 25.55], [-11.14, 4.05, 25.68], [-9.1, 2.91, 25.99], [-10.5, 6.32, 25.71], [-11.73, 2.24, 27.01], [-12.51, 5.4, 26.94], [-10.85, 3.88, 40.53], [-9.22, 2.29, 40.73], [-12.48, 2.29, 38.34], [-10.85, 3.88, 38.37], [-10.85, 3.88, 36.06], [-12.47, 5.47, 36.06], [-12.47, 2.29, 33.76], [-10.85, 3.88, 33.76], [-10.86, 3.89, 31.46], [-12.48, 2.29, 31.45], [-12.43, 2.29, 29.23], [-10.81, 3.9, 29.08], [-7.59, 3.88, 40.53], [-5.96, 2.29, 40.73], [-9.22, 2.29, 38.34], [-7.59, 3.88, 38.37], [-7.59, 3.88, 36.06], [-9.22, 5.47, 36.06], [-9.22, 2.29, 33.76], [-7.59, 3.88, 33.76], [-7.59, 3.88, 31.48], [-9.22, 2.29, 31.48], [-9.23, 2.29, 29.33], [-7.58, 3.88, 29.15], [-4.34, 3.88, 40.53], [-2.71, 2.29, 40.73], [-5.97, 2.29, 38.34], [-4.34, 3.88, 38.37], [-4.34, 3.88, 36.06], [-5.96, 5.47, 36.06], [-5.96, 2.29, 33.76], [-4.34, 3.88, 33.76], [-4.33, 3.87, 31.47], [-5.96, 2.29, 31.44], [-6.01, 2.28, 29.23], [-4.36, 3.87, 29.15], [-1.08, 3.88, 40.53], [-12.47, 2.29, 40.73], [-2.71, 2.29, 38.34], [-1.08, 3.88, 38.37], [-1.08, 3.88, 36.06], [-2.71, 5.47, 36.06], [-2.71, 2.29, 33.76], [-1.08, 3.88, 33.76], [-1.09, 3.88, 31.45], [-2.71, 2.29, 31.44], [-2.7, 2.29, 29.21], [-1.09, 3.88, 29.08], [-10.85, 0.7, 40.53], [-9.22, 5.47, 40.73], [-12.48, 5.47, 38.34], [-10.85, 0.7, 38.37], [-10.85, 0.7, 36.06], [-12.47, 2.29, 36.06], [-12.47, 5.47, 33.76], [-10.85, 0.7, 33.76], [-10.86, 0.69, 31.47], [-12.48, 5.47, 31.44], [-12.48, 5.47, 29.21], [-10.82, 0.68, 29.15], [-7.59, 0.7, 40.53], [-5.96, 5.47, 40.73], [-9.22, 5.47, 38.34], [-7.59, 0.7, 38.37], [-7.59, 0.7, 36.06], [-9.22, 2.29, 36.06], [-9.22, 5.47, 33.76], [-7.59, 0.7, 33.76], [-7.6, 0.69, 31.48], [-9.22, 5.47, 31.44], [-9.18, 5.47, 29.23], [-7.61, 0.69, 29.15], [-4.34, 0.7, 40.53], [-2.71, 5.47, 40.73], [-5.97, 5.47, 38.34], [-4.34, 0.7, 38.37], [-4.34, 0.7, 36.06], [-5.96, 2.29, 36.06], [-5.96, 5.47, 33.76], [-4.34, 0.7, 33.76], [-4.33, 0.7, 31.46], [-5.96, 5.47, 31.48], [-5.96, 5.48, 29.33], [-4.37, 0.71, 29.08], [-1.08, 0.7, 40.53], [-12.47, 5.47, 40.73], [-2.71, 5.47, 38.34], [-1.08, 0.7, 38.37], [-1.08, 0.7, 36.06], [-2.71, 2.29, 36.06], [-2.71, 5.47, 33.76], [-1.08, 0.7, 33.76], [-1.08, 0.69, 31.44], [-2.71, 5.47, 31.44], [-2.75, 5.48, 29.23], [-1.07, 0.7, 29.08]], "relaxed_positions_A": [[-5.91, 4.19, 7.27], [-4.94, 1.01, 7.27], [-4.68, 5.56, 8.53], [-6.17, 2.38, 8.53], [-8.23, 3.32, 8.49], [-6.95, 0.13, 8.49], [-4.89, 1.05, 9.85], [-5.96, 4.24, 9.85], [-8.16, 5.33, 10.69], [-7.03, 2.14, 10.69], [-8.41, 0.84, 11.98], [-6.79, 4.02, 11.98], [-4.71, 3.05, 11.99], [-6.14, 6.23, 11.99], [-7.02, 2.13, 13.27], [-8.17, 5.31, 13.27], [-6.0, 4.24, 14.13], [-4.85, 1.06, 14.13], [-4.61, 5.54, 15.41], [-6.24, 2.35, 15.41], [-8.31, 3.32, 15.41], [-6.88, 0.13, 15.41], [-4.85, 1.06, 16.68], [-6.0, 4.24, 16.68], [-8.17, 5.31, 17.55], [-7.02, 2.13, 17.55], [-8.41, 0.83, 18.82], [-6.78, 4.02, 18.82], [-4.71, 3.05, 18.82], [-6.14, 6.24, 18.82], [-7.02, 2.13, 20.1], [-8.17, 5.31, 20.1], [-6.0, 4.24, 20.96], [-4.85, 1.06, 20.96], [-4.63, 5.54, 22.25], [-6.24, 2.36, 22.25], [-8.31, 3.32, 22.23], [-6.88, 0.14, 22.23], [-4.93, 1.04, 23.6], [-5.98, 4.22, 23.55], [-8.08, 5.31, 24.37], [-7.1, 2.13, 24.37], [-8.36, 0.76, 25.71], [-6.83, 3.94, 25.71], [-4.67, 3.12, 25.67], [-6.09, 6.07, 25.93], [-6.68, 2.03, 26.81], [-8.51, 5.21, 26.81], [-1.57, 4.19, 7.27], [-0.6, 1.01, 7.27], [-0.34, 5.56, 8.53], [-1.83, 2.38, 8.53], [-3.89, 3.32, 8.49], [-2.61, 0.13, 8.49], [-0.55, 1.05, 9.85], [-1.62, 4.24, 9.85], [-3.82, 5.33, 10.69], [-2.69, 2.14, 10.69], [-4.07, 0.84, 11.98], [-2.45, 4.02, 11.98], [-0.37, 3.05, 11.99], [-1.8, 6.23, 11.99], [-2.68, 2.13, 13.27], [-3.83, 5.31, 13.27], [-1.66, 4.24, 14.13], [-0.51, 1.06, 14.13], [-0.27, 5.54, 15.41], [-1.9, 2.35, 15.41], [-3.97, 3.32, 15.41], [-2.54, 0.13, 15.41], [-0.51, 1.06, 16.68], [-1.66, 4.24, 16.68], [-3.83, 5.31, 17.55], [-2.68, 2.13, 17.55], [-4.07, 0.83, 18.82], [-2.44, 4.02, 18.82], [-0.37, 3.05, 18.82], [-1.8, 6.24, 18.82], [-2.68, 2.13, 20.1], [-3.83, 5.31, 20.1], [-1.66, 4.24, 20.96], [-0.51, 1.06, 20.96], [-0.26, 5.53, 22.22], [-1.91, 2.34, 22.22], [-3.98, 3.32, 22.24], [-2.56, 0.15, 22.24], [-0.48, 1.07, 23.46], [-1.69, 4.25, 23.46], [-3.84, 5.37, 24.39], [-2.73, 2.1, 24.33], [-4.07, 0.84, 25.75], [-2.44, 4.02, 25.55], [-0.44, 3.09, 25.54], [-1.73, 6.27, 25.54], [-2.64, 2.18, 26.84], [-3.49, 5.37, 26.91], [-10.25, 4.19, 7.27], [-9.28, 1.01, 7.27], [-9.02, 5.56, 8.53], [-10.51, 2.38, 8.53], [-12.57, 3.32, 8.49], [-11.29, 0.13, 8.49], [-9.23, 1.05, 9.85], [-10.3, 4.24, 9.85], [-12.5, 5.33, 10.69], [-11.37, 2.14, 10.69], [-12.75, 0.84, 11.98], [-11.13, 4.02, 11.98], [-9.05, 3.05, 11.99], [-10.48, 6.23, 11.99], [-11.36, 2.13, 13.27], [-12.51, 5.31, 13.27], [-10.34, 4.24, 14.13], [-9.19, 1.06, 14.13], [-8.95, 5.54, 15.41], [-10.58, 2.35, 15.41], [-12.65, 3.32, 15.41], [-11.22, 0.13, 15.41], [-9.19, 1.06, 16.68], [-10.34, 4.24, 16.68], [-12.51, 5.31, 17.55], [-11.36, 2.13, 17.55], [-12.75, 0.83, 18.82], [-11.12, 4.02, 18.82], [-9.05, 3.05, 18.82], [-10.48, 6.24, 18.82], [-11.36, 2.13, 20.1], [-12.51, 5.31, 20.1], [-10.34, 4.24, 20.96], [-9.19, 1.06, 20.96], [-8.95, 5.54, 22.25], [-10.56, 2.36, 22.25], [-12.63, 3.33, 22.24], [-11.21, 0.14, 22.24], [-9.21, 1.03, 23.55], [-10.26, 4.23, 23.6], [-12.46, 5.29, 24.33], [-11.35, 2.18, 24.39], [-12.75, 0.83, 25.55], [-11.12, 4.03, 25.75], [-9.1, 2.89, 25.93], [-10.51, 6.3, 25.67], [-11.7, 2.19, 26.91], [-12.55, 5.36, 26.84], [-10.85, 3.86, 40.38], [-9.22, 2.27, 40.59], [-12.48, 2.27, 38.19], [-10.85, 3.86, 38.22], [-10.85, 3.86, 35.91], [-12.48, 5.46, 35.91], [-12.48, 2.27, 33.61], [-10.85, 3.86, 33.61], [-10.85, 3.88, 31.35], [-12.48, 2.27, 31.32], [-12.45, 2.28, 29.12], [-10.82, 3.89, 28.89], [-7.59, 3.86, 40.38], [-5.96, 2.27, 40.59], [-9.22, 2.27, 38.19], [-7.59, 3.86, 38.22], [-7.59, 3.86, 35.91], [-9.22, 5.46, 35.91], [-9.22, 2.27, 33.61], [-7.59, 3.86, 33.61], [-7.59, 3.87, 31.35], [-9.22, 2.27, 31.3], [-9.23, 2.28, 29.15], [-7.59, 3.86, 29.02], [-4.34, 3.86, 40.38], [-2.71, 2.27, 40.59], [-5.97, 2.27, 38.19], [-4.34, 3.86, 38.22], [-4.34, 3.86, 35.91], [-5.97, 5.46, 35.91], [-5.97, 2.27, 33.61], [-4.34, 3.86, 33.61], [-4.34, 3.86, 31.35], [-5.97, 2.28, 31.28], [-5.99, 2.28, 29.08], [-4.33, 3.85, 29.07], [-1.08, 3.86, 40.38], [-12.47, 2.27, 40.59], [-2.71, 2.27, 38.19], [-1.08, 3.86, 38.22], [-1.08, 3.86, 35.91], [-2.71, 5.46, 35.91], [-2.71, 2.27, 33.61], [-1.08, 3.86, 33.61], [-1.09, 3.87, 31.34], [-2.71, 2.28, 31.32], [-2.7, 2.28, 29.11], [-1.1, 3.87, 28.96], [-10.85, 0.68, 40.38], [-9.22, 5.46, 40.59], [-12.48, 5.46, 38.19], [-10.85, 0.68, 38.22], [-10.85, 0.68, 35.91], [-12.48, 2.27, 35.91], [-12.48, 5.46, 33.61], [-10.85, 0.68, 33.61], [-10.85, 0.67, 31.35], [-12.48, 5.46, 31.32], [-12.48, 5.46, 29.11], [-10.85, 0.67, 29.07], [-7.59, 0.68, 40.38], [-5.96, 5.46, 40.59], [-9.22, 5.46, 38.19], [-7.59, 0.68, 38.22], [-7.59, 0.68, 35.91], [-9.22, 2.27, 35.91], [-9.22, 5.46, 33.61], [-7.59, 0.68, 33.61], [-7.6, 0.68, 31.35], [-9.22, 5.46, 31.28], [-9.2, 5.46, 29.08], [-7.59, 0.67, 29.02], [-4.34, 0.68, 40.38], [-2.71, 5.46, 40.59], [-5.97, 5.46, 38.19], [-4.34, 0.68, 38.22], [-4.34, 0.68, 35.91], [-5.97, 2.27, 35.91], [-5.97, 5.46, 33.61], [-4.34, 0.68, 33.61], [-4.34, 0.69, 31.35], [-5.96, 5.45, 31.3], [-5.96, 5.47, 29.15], [-4.37, 0.71, 28.89], [-1.08, 0.68, 40.38], [-12.47, 5.46, 40.59], [-2.71, 5.46, 38.19], [-1.08, 0.68, 38.22], [-1.08, 0.68, 35.91], [-2.71, 2.27, 35.91], [-2.71, 5.46, 33.61], [-1.08, 0.68, 33.61], [-1.08, 0.68, 31.34], [-2.71, 5.46, 31.32], [-2.73, 5.46, 29.12], [-1.07, 0.68, 28.96]], "largest_force_eV_per_A": 0.053}, "run_times": ["structure search with the learned potential PET-MAD and D3 (240 atoms): 480 s on 16 vCPUs (AMD EPYC).", "r²SCAN+rVV10 potentials and edges of a bulk crystal in our DFT code (16 atoms): 5 s on 16 vCPUs (AMD EPYC).", "HSE06 band edges of a bulk crystal in our DFT code (16 atoms): 9 s on 16 vCPUs (Intel Xeon).", "r²SCAN+rVV10 relaxation of a slab in our DFT code, 3 runs (96 to 240 atoms): 128 to 2,644 s each on 16 vCPUs (AMD EPYC).", "r²SCAN+rVV10 single point of a slab in our DFT code (240 atoms): 466 s on 60 vCPUs (Intel Xeon).", "r²SCAN+rVV10 single point of a slab in our DFT code, 2 runs (96 to 144 atoms): 124 to 485 s each on 16 vCPUs (AMD EPYC)."]}